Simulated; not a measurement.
{"series": "Thermal ALD on Ti₅Si₃(0001) with SiH4", "what_changes": "the metal's precursor", "about": "These values are gathered from the members' own records, and the series may have further members that aren't given here. A pair of members is compared in the methods that have both. The methods disagree on it if two put it in opposite orders, each by more than any stated margin, and it's otherwise too close to tell if one is within that margin. Signs are counted likewise. A percentage is null where the mean size is within the margin. Agreement between methods doesn't show that they're right.", "quantities": [{"quantity": "the lowest temperature at which the film grows, limited or not, in K", "methods_and_checks": ["Our own mean-field simulations of thermal ALD on one face of the film, every 25 °C from 50 to 650 °C, with rate constants from plane-wave DFT: rev-vdW-DF2's structures and vibrations, and each functional's single points. Doses are 10 Pa of the precursor for 2 s and 100 Pa of each co-reactant for 10 s. optB88-vdW is close kin to rev-vdW-DF2, and RPBE has no dispersion, which can give a molecule a false barrier to landing. The model has only the film's own surface and buries free carbon only where a quantity says so, so it can miss the decomposition that ends a real window. It assumes that by-products never return, so that an uphill cycle can run, that a dose of Si or B limits itself, and that just one layer of a compound film can react in a cycle, and mixes freely. It also assumes that H and a co-reactant's own species don't crowd the precursor's, though in DFT's layers they do. Many windows rest on that, so a note gives rev-vdW-DF2's value with shared crowding where it differs. Each cycle has its own list of steps, whose choice can change a carbon-bearing precursor's growth hundreds of times, and decide whether there is any. A full layer can jam, since a step's products need their whole size in it, which can give a false lack of growth. Growth can be very sensitive to those sizes: making one residue 7% smaller cut one cycle's a hundredfold, and giving fragments that differ only in H their own sizes, in place of one, moved some onsets by over 200 K, in several functionals alike. Growth counts as the film's where it's near its composition, the precursor doesn't go on depositing with its residues, and no one foreign solid stays favoured, with over one atom a nm² of its foreign elements on the face, through all the doses (in unlimited growth, the precursor's) of the last cycle, or of most of the last ones where they swing. One usually is after some dose, so a real film may be impure. Growth doesn't count as self-limited where a longer dose of the precursor, or of a co-reactant with Al or Zn, was found to raise the deposit steeply, to several layers. All four functionals put every checked deposition from a halide, a carbonyl or RuO4 too far uphill, by about half of its enthalpy's mean size, so a lack of growth, or etching, may be false even where they agree. This model missed our pass mark against published processes (70% of each outcome right, and temperatures within 50 K, better than guessing their median and 75% in order). So did an earlier version, whose cases guided its changes. It ran at its own doses, on flat faces, and is fitted to no case, but wasn't built blind to any. Growth counted, self-limited or not, at any temperature that the paper tried, unless one foreign solid stayed favoured. The figures are rev-vdW-DF2's. Its new cases are too few for a pass. Of 6 processes that grew the metal, it grew it in 3, but all of those are just old cases with one more dose. In 6 that grew an oxide or a nitride, it grew no metal, but nothing else either. For 7 precursors, its temperatures of decomposition were a mean 219 K from the published ones (42% of the absolute temperature; +162 K with its sign), or 120 K (23%; +40 K) if their carbon can become graphite, against 85 K for guessing their median. Many of the published ones are only upper bounds, and one is disputed. On the old cases, which are no test of the changes, it grew the metal in 19 of the 24 that did (RPBE in 4, and rev-vdW-DF2 in 2 if every adsorbate crowds every other), and wrongly in 3 of the 11 that didn't. It was off by 78 K (16%; +58 K) in 18 lowest reported temperatures of growth, against 47 K for guessing, and by 267 K (50%; +255 K) in 8 of decomposition, or 126 K (24%; +37 K) with graphite, against 86 K. Temperatures outside 50 to 650 °C count as those ends, and without graphite 9 of the 15 precursors didn't decompose below 650 °C. Most of the processes that grew the metal burn the ligands of Ru, Rh or Ir, and none confirms the model's growth from a chloride, or of a silicide or an aluminide. The model also missed our pass mark on published processes for Co, Cu, Ni, Pt, W and four nitrides, with no silicide or aluminide among them. They were listed beforehand, but the model was then changed after runs on closely related cycles, and a few weren't calculated. In rev-vdW-DF2 it grew the metal in 13 of 15 that did (7 if every adsorbate crowds every other, and 4 in RPBE), though two of those were only a Cu precursor's own decomposition. The count stayed at 13 until more of nitrogen's steps were added, which made it 14, but that came after these results had been seen, so the gain is no test. It grew the metal in just 2 of 12 more that had been set aside as poorer tests. It grew a conducting nitride in 2 of 10 that did, and only from 450 °C. Of 28 that gave an oxide, another nitride or nothing, it wrongly grew the conductor in 11 (4 with that crowding), and nothing in 14. With O₂ or O₃ as the only co-reactant, all 12 processes of Co, Cu, Ni and W really gave oxides, but it gave the metal in 7. It was off by a mean 122 K (23% of the absolute temperature; +89 K with its sign) in 11 lowest reported temperatures of growth, most of all on the nitrides, against 79 K for guessing their median. In 11 temperatures of decomposition, many only bounds and none on Cu or Ni, it was off by 264 K (51%; +264 K), or 135 K (26%; +84 K) with graphite, against 66 K. Those figures count as 650 °C the 2 that didn't grow below that, and the 7 that didn't decompose (1 with graphite)."], "members": [{"member": "Ti(C6H6)2", "note": "None up to 923 K in rev-vdW-DF2, r²SCAN+rVV10, optB88-vdW and RPBE. The cycles already deposit from 498 K in r²SCAN+rVV10 (solid TiH2), and only the favouring of that solid keeps this from counting. How much of it would form wasn't calculated. Any metal from the precursor by itself grows at this compound face's rates, though it would soon cover the face, so such growth may be false. The precursor's carbon has no sink in the model's main runs, so any that stays shuts the face, and limits the growth by assumption. A lack of deposition by the precursor alone, or a window's upper end, is therefore no sign that it's stable. In the other limit, if its carbon can also become graphite with no barrier, which may be too easy, the precursor alone still stops up to 650 °C in rev-vdW-DF2. Other residues, or fragments that don't reach bare C, can still shut the face, so that is no sign of stability either. Growth counts as self-limited at 200 °C in RPBE, though it's unlimited at a lower temperature. Only thresholds tell the two apart, so it may still rise in step with the dose."}, {"member": "Ti(CH3)2Cp2", "note": "None up to 923 K in rev-vdW-DF2, r²SCAN+rVV10, optB88-vdW and RPBE. The precursor's carbon has no sink in the model's main runs, so any that stays shuts the face, and limits the growth by assumption. A lack of deposition by the precursor alone, or a window's upper end, is therefore no sign that it's stable. In the other limit, if its carbon can also become graphite with no barrier, which may be too easy, the precursor alone still stops up to 650 °C in rev-vdW-DF2. Other residues, or fragments that don't reach bare C, can still shut the face, so that is no sign of stability either."}, {"member": "Ti(CH3)Cl3", "note": "None up to 923 K in rev-vdW-DF2, r²SCAN+rVV10 and optB88-vdW. Any metal from the precursor by itself grows at this compound face's rates, though it would soon cover the face, so such growth may be false. The precursor's carbon has no sink in the model's main runs, so any that stays shuts the face, and limits the growth by assumption. A lack of deposition by the precursor alone, or a window's upper end, is therefore no sign that it's stable. In the other limit, if its carbon can also become graphite with no barrier, which may be too easy, the precursor alone first goes on depositing at 425 °C in rev-vdW-DF2. Only bare C atoms and chains become graphite, so any other fragments can jam the face, and delay that by over 100 K. TiCl3 leaves as fast as its vapour pressure in the model allows at 200 °C in r²SCAN+rVV10. That rate is an upper bound, and the pressure can be several powers of ten off, so any etching, onset or end of growth there is unsure. Near or below the simulated amounts of C*, DFT's layers rebuild the face or react, so their saturation is unsure, and a real face may go on reacting.", "RPBE": 448.0}, {"member": "Ti(CH3CH(CH3)O)4", "note": "None up to 923 K in rev-vdW-DF2, r²SCAN+rVV10, optB88-vdW and RPBE. The precursor's carbon has no sink in the model's main runs, so any that stays shuts the face, and limits the growth by assumption. A lack of deposition by the precursor alone, or a window's upper end, is therefore no sign that it's stable. In the other limit, if its carbon can also become graphite with no barrier, which may be too easy, the precursor alone still stops up to 650 °C in rev-vdW-DF2. Other residues, or fragments that don't reach bare C, can still shut the face, so that is no sign of stability either."}, {"member": "Ti(N(CH3)2)2Cl2", "note": "None up to 923 K in rev-vdW-DF2, r²SCAN+rVV10 and optB88-vdW. With shared crowding, 573 K. Any metal from the precursor by itself grows at this compound face's rates, though it would soon cover the face, so such growth may be false. The precursor's carbon has no sink in the model's main runs, so any that stays shuts the face, and limits the growth by assumption. A lack of deposition by the precursor alone, or a window's upper end, is therefore no sign that it's stable. In the other limit, if its carbon can also become graphite with no barrier, which may be too easy, the precursor alone first goes on depositing at 300 °C in rev-vdW-DF2. Only bare C atoms and chains become graphite, so any other fragments can jam the face, and delay that by over 100 K. At 275 °C in r²SCAN+rVV10 the cycles don't settle, but swing, and their mean is given. Such swings need the model's uniform layer, and may not be real.", "RPBE": 473.0}, {"member": "Ti(N(CH3)2)4", "note": "None up to 923 K in rev-vdW-DF2, r²SCAN+rVV10, optB88-vdW and RPBE. The precursor's carbon has no sink in the model's main runs, so any that stays shuts the face, and limits the growth by assumption. A lack of deposition by the precursor alone, or a window's upper end, is therefore no sign that it's stable. In the other limit, if its carbon can also become graphite with no barrier, which may be too easy, the precursor alone still stops up to 650 °C in rev-vdW-DF2. Other residues, or fragments that don't reach bare C, can still shut the face, so that is no sign of stability either."}, {"member": "TiCl4", "note": "None up to 923 K in rev-vdW-DF2, r²SCAN+rVV10 and optB88-vdW. In r²SCAN+rVV10 it may lie at a temperature above 673 K whose equations couldn't be integrated. TiCl3 leaves as fast as its vapour pressure in the model allows at 225 °C in optB88-vdW. That rate is an upper bound, and the pressure can be several powers of ten off, so any etching, onset or end of growth there is unsure. Up to 400 °C the film is etched as TiCl3 in only some functionals (325 to 400 °C in RPBE), so that may be their error.", "RPBE": 473.0}, {"member": "TiCpCl3", "note": "None up to 923 K in rev-vdW-DF2, r²SCAN+rVV10, optB88-vdW and RPBE. The precursor's carbon has no sink in the model's main runs, so any that stays shuts the face, and limits the growth by assumption. A lack of deposition by the precursor alone, or a window's upper end, is therefore no sign that it's stable. In the other limit, if its carbon can also become graphite with no barrier, which may be too easy, the precursor alone still stops up to 650 °C in rev-vdW-DF2. Other residues, or fragments that don't reach bare C, can still shut the face, so that is no sign of stability either."}, {"member": "TiF4", "note": "None up to 923 K in rev-vdW-DF2, r²SCAN+rVV10 and optB88-vdW. With shared crowding, 498 K. TiF3 leaves as fast as its vapour pressure in the model allows at 375 to 500 °C in r²SCAN+rVV10; 325 to 400 °C in optB88-vdW. That rate is an upper bound, and the pressure can be several powers of ten off, so any etching, onset or end of growth there is unsure. Whether the film grows up to 400 °C in rev-vdW-DF2 is reversed if a metal atom can join or leave the film with one halogen, as at a kink. In rev-vdW-DF2 at 375 to 400 °C a dose converts or removes nearly all of the main solid in the one layer within reach, so with a deeper reach it might go on.", "RPBE": 473.0}, {"member": "TiI4", "note": "None up to 923 K in rev-vdW-DF2. TiI3 (which is assumed to be as volatile as TiBr3) leaves as fast as its vapour pressure in the model allows at 200 °C in r²SCAN+rVV10; 225 °C in optB88-vdW. That rate is an upper bound, and the pressure can be several powers of ten off, so any etching, onset or end of growth there is unsure. Up to 400 °C the film is etched as TiI3 (which is assumed to be as volatile as TiBr3) in only some functionals (400 °C in RPBE), so that may be their error. At 250 °C in r²SCAN+rVV10; 200 to 225 °C in optB88-vdW; 175 °C in RPBE the face grows under a layer of TiI3*, whose volatility is assumed and whose size is rough, so that growth may be false.", "optB88-vdW": 473.0, "RPBE": 448.0}]}, {"quantity": "the lowest temperature at which the precursor by itself goes on depositing its metal, or a carbide, nitride, oxide or phosphide of it, in K", "methods_and_checks": ["Our own mean-field simulations of thermal ALD on one face of the film, every 25 °C from 50 to 650 °C, with rate constants from plane-wave DFT: rev-vdW-DF2's structures and vibrations, and each functional's single points. Doses are 10 Pa of the precursor for 2 s and 100 Pa of each co-reactant for 10 s. optB88-vdW is close kin to rev-vdW-DF2, and RPBE has no dispersion, which can give a molecule a false barrier to landing. The model has only the film's own surface and buries free carbon only where a quantity says so, so it can miss the decomposition that ends a real window. It assumes that by-products never return, so that an uphill cycle can run, that a dose of Si or B limits itself, and that just one layer of a compound film can react in a cycle, and mixes freely. It also assumes that H and a co-reactant's own species don't crowd the precursor's, though in DFT's layers they do. Many windows rest on that, so a note gives rev-vdW-DF2's value with shared crowding where it differs. Each cycle has its own list of steps, whose choice can change a carbon-bearing precursor's growth hundreds of times, and decide whether there is any. A full layer can jam, since a step's products need their whole size in it, which can give a false lack of growth. Growth can be very sensitive to those sizes: making one residue 7% smaller cut one cycle's a hundredfold, and giving fragments that differ only in H their own sizes, in place of one, moved some onsets by over 200 K, in several functionals alike. Growth counts as the film's where it's near its composition, the precursor doesn't go on depositing with its residues, and no one foreign solid stays favoured, with over one atom a nm² of its foreign elements on the face, through all the doses (in unlimited growth, the precursor's) of the last cycle, or of most of the last ones where they swing. One usually is after some dose, so a real film may be impure. Growth doesn't count as self-limited where a longer dose of the precursor, or of a co-reactant with Al or Zn, was found to raise the deposit steeply, to several layers. All four functionals put every checked deposition from a halide, a carbonyl or RuO4 too far uphill, by about half of its enthalpy's mean size, so a lack of growth, or etching, may be false even where they agree. This model missed our pass mark against published processes (70% of each outcome right, and temperatures within 50 K, better than guessing their median and 75% in order). So did an earlier version, whose cases guided its changes. It ran at its own doses, on flat faces, and is fitted to no case, but wasn't built blind to any. Growth counted, self-limited or not, at any temperature that the paper tried, unless one foreign solid stayed favoured. The figures are rev-vdW-DF2's. Its new cases are too few for a pass. Of 6 processes that grew the metal, it grew it in 3, but all of those are just old cases with one more dose. In 6 that grew an oxide or a nitride, it grew no metal, but nothing else either. For 7 precursors, its temperatures of decomposition were a mean 219 K from the published ones (42% of the absolute temperature; +162 K with its sign), or 120 K (23%; +40 K) if their carbon can become graphite, against 85 K for guessing their median. Many of the published ones are only upper bounds, and one is disputed. On the old cases, which are no test of the changes, it grew the metal in 19 of the 24 that did (RPBE in 4, and rev-vdW-DF2 in 2 if every adsorbate crowds every other), and wrongly in 3 of the 11 that didn't. It was off by 78 K (16%; +58 K) in 18 lowest reported temperatures of growth, against 47 K for guessing, and by 267 K (50%; +255 K) in 8 of decomposition, or 126 K (24%; +37 K) with graphite, against 86 K. Temperatures outside 50 to 650 °C count as those ends, and without graphite 9 of the 15 precursors didn't decompose below 650 °C. Most of the processes that grew the metal burn the ligands of Ru, Rh or Ir, and none confirms the model's growth from a chloride, or of a silicide or an aluminide. The model also missed our pass mark on published processes for Co, Cu, Ni, Pt, W and four nitrides, with no silicide or aluminide among them. They were listed beforehand, but the model was then changed after runs on closely related cycles, and a few weren't calculated. In rev-vdW-DF2 it grew the metal in 13 of 15 that did (7 if every adsorbate crowds every other, and 4 in RPBE), though two of those were only a Cu precursor's own decomposition. The count stayed at 13 until more of nitrogen's steps were added, which made it 14, but that came after these results had been seen, so the gain is no test. It grew the metal in just 2 of 12 more that had been set aside as poorer tests. It grew a conducting nitride in 2 of 10 that did, and only from 450 °C. Of 28 that gave an oxide, another nitride or nothing, it wrongly grew the conductor in 11 (4 with that crowding), and nothing in 14. With O₂ or O₃ as the only co-reactant, all 12 processes of Co, Cu, Ni and W really gave oxides, but it gave the metal in 7. It was off by a mean 122 K (23% of the absolute temperature; +89 K with its sign) in 11 lowest reported temperatures of growth, most of all on the nitrides, against 79 K for guessing their median. In 11 temperatures of decomposition, many only bounds and none on Cu or Ni, it was off by 264 K (51%; +264 K), or 135 K (26%; +84 K) with graphite, against 66 K. Those figures count as 650 °C the 2 that didn't grow below that, and the 7 that didn't decompose (1 with graphite)."], "members": [{"member": "Ti(C6H6)2", "note": "No temperature can be given in rev-vdW-DF2, r²SCAN+rVV10 and optB88-vdW. Any metal from the precursor by itself grows at this compound face's rates, though it would soon cover the face, so such growth may be false. The precursor's carbon has no sink in the model's main runs, so any that stays shuts the face, and limits the growth by assumption. A lack of deposition by the precursor alone, or a window's upper end, is therefore no sign that it's stable. In the other limit, if its carbon can also become graphite with no barrier, which may be too easy, the precursor alone still stops up to 650 °C in rev-vdW-DF2. Other residues, or fragments that don't reach bare C, can still shut the face, so that is no sign of stability either.", "RPBE": 398.0}, {"member": "Ti(CH3)2Cp2", "note": "No temperature can be given in rev-vdW-DF2, r²SCAN+rVV10, optB88-vdW and RPBE. The precursor's carbon has no sink in the model's main runs, so any that stays shuts the face, and limits the growth by assumption. A lack of deposition by the precursor alone, or a window's upper end, is therefore no sign that it's stable. In the other limit, if its carbon can also become graphite with no barrier, which may be too easy, the precursor alone still stops up to 650 °C in rev-vdW-DF2. Other residues, or fragments that don't reach bare C, can still shut the face, so that is no sign of stability either."}, {"member": "Ti(CH3)Cl3", "note": "With shared crowding, 548 K. Any metal from the precursor by itself grows at this compound face's rates, though it would soon cover the face, so such growth may be false. The precursor's carbon has no sink in the model's main runs, so any that stays shuts the face, and limits the growth by assumption. A lack of deposition by the precursor alone, or a window's upper end, is therefore no sign that it's stable. In the other limit, if its carbon can also become graphite with no barrier, which may be too easy, the precursor alone first goes on depositing at 425 °C in rev-vdW-DF2. Only bare C atoms and chains become graphite, so any other fragments can jam the face, and delay that by over 100 K. TiCl3 leaves as fast as its vapour pressure in the model allows at 200 °C in r²SCAN+rVV10. That rate is an upper bound, and the pressure can be several powers of ten off, so any etching, onset or end of growth there is unsure. Near or below the simulated amounts of C*, DFT's layers rebuild the face or react, so their saturation is unsure, and a real face may go on reacting.", "rev-vdW-DF2": 798.0, "r²SCAN+rVV10": 773.0, "optB88-vdW": 648.0, "RPBE": 598.0}, {"member": "Ti(CH3CH(CH3)O)4", "note": "No temperature can be given in rev-vdW-DF2, r²SCAN+rVV10, optB88-vdW and RPBE. The precursor's carbon has no sink in the model's main runs, so any that stays shuts the face, and limits the growth by assumption. A lack of deposition by the precursor alone, or a window's upper end, is therefore no sign that it's stable. In the other limit, if its carbon can also become graphite with no barrier, which may be too easy, the precursor alone still stops up to 650 °C in rev-vdW-DF2. Other residues, or fragments that don't reach bare C, can still shut the face, so that is no sign of stability either."}, {"member": "Ti(N(CH3)2)2Cl2", "note": "With shared crowding, 598 K. Any metal from the precursor by itself grows at this compound face's rates, though it would soon cover the face, so such growth may be false. The precursor's carbon has no sink in the model's main runs, so any that stays shuts the face, and limits the growth by assumption. A lack of deposition by the precursor alone, or a window's upper end, is therefore no sign that it's stable. In the other limit, if its carbon can also become graphite with no barrier, which may be too easy, the precursor alone first goes on depositing at 300 °C in rev-vdW-DF2. Only bare C atoms and chains become graphite, so any other fragments can jam the face, and delay that by over 100 K.", "rev-vdW-DF2": 573.0, "r²SCAN+rVV10": 623.0, "optB88-vdW": 598.0, "RPBE": 673.0}, {"member": "Ti(N(CH3)2)4", "note": "No temperature can be given in rev-vdW-DF2, r²SCAN+rVV10, optB88-vdW and RPBE. The precursor's carbon has no sink in the model's main runs, so any that stays shuts the face, and limits the growth by assumption. A lack of deposition by the precursor alone, or a window's upper end, is therefore no sign that it's stable. In the other limit, if its carbon can also become graphite with no barrier, which may be too easy, the precursor alone still stops up to 650 °C in rev-vdW-DF2. Other residues, or fragments that don't reach bare C, can still shut the face, so that is no sign of stability either."}, {"member": "TiCl4", "note": "None up to 923 K in rev-vdW-DF2, r²SCAN+rVV10, optB88-vdW and RPBE. In r²SCAN+rVV10 it may lie at a temperature above 673 K whose equations couldn't be integrated."}, {"member": "TiCpCl3", "note": "No temperature can be given in rev-vdW-DF2, r²SCAN+rVV10, optB88-vdW and RPBE. The precursor's carbon has no sink in the model's main runs, so any that stays shuts the face, and limits the growth by assumption. A lack of deposition by the precursor alone, or a window's upper end, is therefore no sign that it's stable. In the other limit, if its carbon can also become graphite with no barrier, which may be too easy, the precursor alone still stops up to 650 °C in rev-vdW-DF2. Other residues, or fragments that don't reach bare C, can still shut the face, so that is no sign of stability either."}, {"member": "TiF4", "note": "None up to 923 K in rev-vdW-DF2, r²SCAN+rVV10, optB88-vdW and RPBE. TiF3 leaves as fast as its vapour pressure in the model allows at 375 to 400 °C in r²SCAN+rVV10; 325 to 350 °C in optB88-vdW. That rate is an upper bound, and the pressure can be several powers of ten off, so any etching, onset or end of growth there is unsure."}, {"member": "TiI4", "note": "None up to 923 K in rev-vdW-DF2, r²SCAN+rVV10, optB88-vdW and RPBE."}], "agreement": {"all methods but RPBE": {"on_each_member's_sign": {"agree": 2, "disagree": 0}, "on_each_pair's_order": {"agree": 1, "disagree": 0}}, "all methods": {"on_each_member's_sign": {"agree": 2, "disagree": 0}, "on_each_pair's_order": {"agree": 0, "disagree": 1}}, "r²SCAN+rVV10 against rev-vdW-DF2": {"on_each_member's_sign": {"agree": 2, "disagree": 0}, "on_each_pair's_order": {"agree": 1, "disagree": 0}, "mean_difference": 12.5, "mean_absolute_difference_as_percent_of_the_mean_size": 5.5, "mean_absolute_difference_in_changes_between_members_as_percent_of_their_mean_size": 33.3}, "optB88-vdW against rev-vdW-DF2": {"on_each_member's_sign": {"agree": 2, "disagree": 0}, "on_each_pair's_order": {"agree": 1, "disagree": 0}, "mean_difference": -62.5, "mean_absolute_difference_as_percent_of_the_mean_size": 12.8, "mean_absolute_difference_in_changes_between_members_as_percent_of_their_mean_size": 77.8}, "RPBE against rev-vdW-DF2": {"on_each_member's_sign": {"agree": 2, "disagree": 0}, "on_each_pair's_order": {"agree": 0, "disagree": 1}, "mean_absolute_difference_as_percent_of_the_mean_size": 21.9, "mean_absolute_difference_in_changes_between_members_as_percent_of_their_mean_size": 133.3}}}, {"quantity": "the lowest temperature at which one dose of the precursor by itself leaves a C atom a nm² in broken ligands, in K", "methods_and_checks": ["Our own mean-field simulations of thermal ALD on one face of the film, every 25 °C from 50 to 650 °C, with rate constants from plane-wave DFT: rev-vdW-DF2's structures and vibrations, and each functional's single points. Doses are 10 Pa of the precursor for 2 s and 100 Pa of each co-reactant for 10 s. optB88-vdW is close kin to rev-vdW-DF2, and RPBE has no dispersion, which can give a molecule a false barrier to landing. The model has only the film's own surface and buries free carbon only where a quantity says so, so it can miss the decomposition that ends a real window. It assumes that by-products never return, so that an uphill cycle can run, that a dose of Si or B limits itself, and that just one layer of a compound film can react in a cycle, and mixes freely. It also assumes that H and a co-reactant's own species don't crowd the precursor's, though in DFT's layers they do. Many windows rest on that, so a note gives rev-vdW-DF2's value with shared crowding where it differs. Each cycle has its own list of steps, whose choice can change a carbon-bearing precursor's growth hundreds of times, and decide whether there is any. A full layer can jam, since a step's products need their whole size in it, which can give a false lack of growth. Growth can be very sensitive to those sizes: making one residue 7% smaller cut one cycle's a hundredfold, and giving fragments that differ only in H their own sizes, in place of one, moved some onsets by over 200 K, in several functionals alike. Growth counts as the film's where it's near its composition, the precursor doesn't go on depositing with its residues, and no one foreign solid stays favoured, with over one atom a nm² of its foreign elements on the face, through all the doses (in unlimited growth, the precursor's) of the last cycle, or of most of the last ones where they swing. One usually is after some dose, so a real film may be impure. Growth doesn't count as self-limited where a longer dose of the precursor, or of a co-reactant with Al or Zn, was found to raise the deposit steeply, to several layers. All four functionals put every checked deposition from a halide, a carbonyl or RuO4 too far uphill, by about half of its enthalpy's mean size, so a lack of growth, or etching, may be false even where they agree. This model missed our pass mark against published processes (70% of each outcome right, and temperatures within 50 K, better than guessing their median and 75% in order). So did an earlier version, whose cases guided its changes. It ran at its own doses, on flat faces, and is fitted to no case, but wasn't built blind to any. Growth counted, self-limited or not, at any temperature that the paper tried, unless one foreign solid stayed favoured. The figures are rev-vdW-DF2's. Its new cases are too few for a pass. Of 6 processes that grew the metal, it grew it in 3, but all of those are just old cases with one more dose. In 6 that grew an oxide or a nitride, it grew no metal, but nothing else either. For 7 precursors, its temperatures of decomposition were a mean 219 K from the published ones (42% of the absolute temperature; +162 K with its sign), or 120 K (23%; +40 K) if their carbon can become graphite, against 85 K for guessing their median. Many of the published ones are only upper bounds, and one is disputed. On the old cases, which are no test of the changes, it grew the metal in 19 of the 24 that did (RPBE in 4, and rev-vdW-DF2 in 2 if every adsorbate crowds every other), and wrongly in 3 of the 11 that didn't. It was off by 78 K (16%; +58 K) in 18 lowest reported temperatures of growth, against 47 K for guessing, and by 267 K (50%; +255 K) in 8 of decomposition, or 126 K (24%; +37 K) with graphite, against 86 K. Temperatures outside 50 to 650 °C count as those ends, and without graphite 9 of the 15 precursors didn't decompose below 650 °C. Most of the processes that grew the metal burn the ligands of Ru, Rh or Ir, and none confirms the model's growth from a chloride, or of a silicide or an aluminide. The model also missed our pass mark on published processes for Co, Cu, Ni, Pt, W and four nitrides, with no silicide or aluminide among them. They were listed beforehand, but the model was then changed after runs on closely related cycles, and a few weren't calculated. In rev-vdW-DF2 it grew the metal in 13 of 15 that did (7 if every adsorbate crowds every other, and 4 in RPBE), though two of those were only a Cu precursor's own decomposition. The count stayed at 13 until more of nitrogen's steps were added, which made it 14, but that came after these results had been seen, so the gain is no test. It grew the metal in just 2 of 12 more that had been set aside as poorer tests. It grew a conducting nitride in 2 of 10 that did, and only from 450 °C. Of 28 that gave an oxide, another nitride or nothing, it wrongly grew the conductor in 11 (4 with that crowding), and nothing in 14. With O₂ or O₃ as the only co-reactant, all 12 processes of Co, Cu, Ni and W really gave oxides, but it gave the metal in 7. It was off by a mean 122 K (23% of the absolute temperature; +89 K with its sign) in 11 lowest reported temperatures of growth, most of all on the nitrides, against 79 K for guessing their median. In 11 temperatures of decomposition, many only bounds and none on Cu or Ni, it was off by 264 K (51%; +264 K), or 135 K (26%; +84 K) with graphite, against 66 K. Those figures count as 650 °C the 2 that didn't grow below that, and the 7 that didn't decompose (1 with graphite)."], "members": [{"member": "Ti(C6H6)2", "note": "Perhaps lower in rev-vdW-DF2, r²SCAN+rVV10, optB88-vdW and RPBE. Any metal from the precursor by itself grows at this compound face's rates, though it would soon cover the face, so such growth may be false. The precursor's carbon has no sink in the model's main runs, so any that stays shuts the face, and limits the growth by assumption. A lack of deposition by the precursor alone, or a window's upper end, is therefore no sign that it's stable. In the other limit, if its carbon can also become graphite with no barrier, which may be too easy, the precursor alone still stops up to 650 °C in rev-vdW-DF2. Other residues, or fragments that don't reach bare C, can still shut the face, so that is no sign of stability either.", "rev-vdW-DF2": 323.0, "r²SCAN+rVV10": 323.0, "optB88-vdW": 323.0, "RPBE": 323.0}, {"member": "Ti(CH3)2Cp2", "note": "None up to 923 K in RPBE. Perhaps lower in rev-vdW-DF2, r²SCAN+rVV10 and optB88-vdW. With shared crowding, 348 K. The precursor's carbon has no sink in the model's main runs, so any that stays shuts the face, and limits the growth by assumption. A lack of deposition by the precursor alone, or a window's upper end, is therefore no sign that it's stable. In the other limit, if its carbon can also become graphite with no barrier, which may be too easy, the precursor alone still stops up to 650 °C in rev-vdW-DF2. Other residues, or fragments that don't reach bare C, can still shut the face, so that is no sign of stability either.", "rev-vdW-DF2": 323.0, "r²SCAN+rVV10": 323.0, "optB88-vdW": 323.0}, {"member": "Ti(CH3)Cl3", "note": "Perhaps lower in rev-vdW-DF2, r²SCAN+rVV10, optB88-vdW and RPBE. Any metal from the precursor by itself grows at this compound face's rates, though it would soon cover the face, so such growth may be false. The precursor's carbon has no sink in the model's main runs, so any that stays shuts the face, and limits the growth by assumption. A lack of deposition by the precursor alone, or a window's upper end, is therefore no sign that it's stable. In the other limit, if its carbon can also become graphite with no barrier, which may be too easy, the precursor alone first goes on depositing at 425 °C in rev-vdW-DF2. Only bare C atoms and chains become graphite, so any other fragments can jam the face, and delay that by over 100 K. TiCl3 leaves as fast as its vapour pressure in the model allows at 200 °C in r²SCAN+rVV10. That rate is an upper bound, and the pressure can be several powers of ten off, so any etching, onset or end of growth there is unsure. Near or below the simulated amounts of C*, DFT's layers rebuild the face or react, so their saturation is unsure, and a real face may go on reacting.", "rev-vdW-DF2": 323.0, "r²SCAN+rVV10": 323.0, "optB88-vdW": 323.0, "RPBE": 323.0}, {"member": "Ti(CH3CH(CH3)O)4", "note": "None up to 923 K in RPBE. Perhaps lower in rev-vdW-DF2, r²SCAN+rVV10 and optB88-vdW. The precursor's carbon has no sink in the model's main runs, so any that stays shuts the face, and limits the growth by assumption. A lack of deposition by the precursor alone, or a window's upper end, is therefore no sign that it's stable. In the other limit, if its carbon can also become graphite with no barrier, which may be too easy, the precursor alone still stops up to 650 °C in rev-vdW-DF2. Other residues, or fragments that don't reach bare C, can still shut the face, so that is no sign of stability either.", "rev-vdW-DF2": 323.0, "r²SCAN+rVV10": 323.0, "optB88-vdW": 323.0}, {"member": "Ti(N(CH3)2)2Cl2", "note": "Perhaps lower in rev-vdW-DF2, r²SCAN+rVV10, optB88-vdW and RPBE. Any metal from the precursor by itself grows at this compound face's rates, though it would soon cover the face, so such growth may be false. The precursor's carbon has no sink in the model's main runs, so any that stays shuts the face, and limits the growth by assumption. A lack of deposition by the precursor alone, or a window's upper end, is therefore no sign that it's stable. In the other limit, if its carbon can also become graphite with no barrier, which may be too easy, the precursor alone first goes on depositing at 300 °C in rev-vdW-DF2. Only bare C atoms and chains become graphite, so any other fragments can jam the face, and delay that by over 100 K.", "rev-vdW-DF2": 323.0, "r²SCAN+rVV10": 323.0, "optB88-vdW": 323.0, "RPBE": 323.0}, {"member": "Ti(N(CH3)2)4", "note": "None up to 923 K in RPBE. Perhaps lower in rev-vdW-DF2, r²SCAN+rVV10 and optB88-vdW. The precursor's carbon has no sink in the model's main runs, so any that stays shuts the face, and limits the growth by assumption. A lack of deposition by the precursor alone, or a window's upper end, is therefore no sign that it's stable. In the other limit, if its carbon can also become graphite with no barrier, which may be too easy, the precursor alone still stops up to 650 °C in rev-vdW-DF2. Other residues, or fragments that don't reach bare C, can still shut the face, so that is no sign of stability either.", "rev-vdW-DF2": 323.0, "r²SCAN+rVV10": 323.0, "optB88-vdW": 323.0}, {"member": "TiCpCl3", "note": "Perhaps lower in rev-vdW-DF2, r²SCAN+rVV10, optB88-vdW and RPBE. The precursor's carbon has no sink in the model's main runs, so any that stays shuts the face, and limits the growth by assumption. A lack of deposition by the precursor alone, or a window's upper end, is therefore no sign that it's stable. In the other limit, if its carbon can also become graphite with no barrier, which may be too easy, the precursor alone still stops up to 650 °C in rev-vdW-DF2. Other residues, or fragments that don't reach bare C, can still shut the face, so that is no sign of stability either.", "rev-vdW-DF2": 323.0, "r²SCAN+rVV10": 323.0, "optB88-vdW": 323.0, "RPBE": 323.0}], "agreement": {"all methods but RPBE": {"on_each_member's_sign": {"agree": 7, "disagree": 0}, "on_each_pair's_order": {"agree": 0, "disagree": 0, "too_close_to_tell": 21}}, "all methods": {"on_each_member's_sign": {"agree": 7, "disagree": 0}, "on_each_pair's_order": {"agree": 0, "disagree": 0, "too_close_to_tell": 21}}, "r²SCAN+rVV10 against rev-vdW-DF2": {"on_each_member's_sign": {"agree": 7, "disagree": 0}, "on_each_pair's_order": {"agree": 0, "disagree": 0, "too_close_to_tell": 21}, "mean_difference": 0.0, "mean_absolute_difference_as_percent_of_the_mean_size": 0.0, "mean_absolute_difference_in_changes_between_members_as_percent_of_their_mean_size": null}, "optB88-vdW against rev-vdW-DF2": {"on_each_member's_sign": {"agree": 7, "disagree": 0}, "on_each_pair's_order": {"agree": 0, "disagree": 0, "too_close_to_tell": 21}, "mean_difference": 0.0, "mean_absolute_difference_as_percent_of_the_mean_size": 0.0, "mean_absolute_difference_in_changes_between_members_as_percent_of_their_mean_size": null}, "RPBE against rev-vdW-DF2": {"on_each_member's_sign": {"agree": 4, "disagree": 0}, "on_each_pair's_order": {"agree": 0, "disagree": 0, "too_close_to_tell": 6}, "mean_difference": 0.0, "mean_absolute_difference_as_percent_of_the_mean_size": 0.0, "mean_absolute_difference_in_changes_between_members_as_percent_of_their_mean_size": null}}}, {"quantity": "the lowest temperature at which the precursor by itself goes on depositing if its carbon can also become graphite with no barrier, in K", "methods_and_checks": ["Our own mean-field simulations of thermal ALD on one face of the film, every 25 °C from 50 to 650 °C, with rate constants from plane-wave DFT: rev-vdW-DF2's structures and vibrations, and each functional's single points. Doses are 10 Pa of the precursor for 2 s and 100 Pa of each co-reactant for 10 s. optB88-vdW is close kin to rev-vdW-DF2, and RPBE has no dispersion, which can give a molecule a false barrier to landing. The model has only the film's own surface and buries free carbon only where a quantity says so, so it can miss the decomposition that ends a real window. It assumes that by-products never return, so that an uphill cycle can run, that a dose of Si or B limits itself, and that just one layer of a compound film can react in a cycle, and mixes freely. It also assumes that H and a co-reactant's own species don't crowd the precursor's, though in DFT's layers they do. Many windows rest on that, so a note gives rev-vdW-DF2's value with shared crowding where it differs. Each cycle has its own list of steps, whose choice can change a carbon-bearing precursor's growth hundreds of times, and decide whether there is any. A full layer can jam, since a step's products need their whole size in it, which can give a false lack of growth. Growth can be very sensitive to those sizes: making one residue 7% smaller cut one cycle's a hundredfold, and giving fragments that differ only in H their own sizes, in place of one, moved some onsets by over 200 K, in several functionals alike. Growth counts as the film's where it's near its composition, the precursor doesn't go on depositing with its residues, and no one foreign solid stays favoured, with over one atom a nm² of its foreign elements on the face, through all the doses (in unlimited growth, the precursor's) of the last cycle, or of most of the last ones where they swing. One usually is after some dose, so a real film may be impure. Growth doesn't count as self-limited where a longer dose of the precursor, or of a co-reactant with Al or Zn, was found to raise the deposit steeply, to several layers. All four functionals put every checked deposition from a halide, a carbonyl or RuO4 too far uphill, by about half of its enthalpy's mean size, so a lack of growth, or etching, may be false even where they agree. This model missed our pass mark against published processes (70% of each outcome right, and temperatures within 50 K, better than guessing their median and 75% in order). So did an earlier version, whose cases guided its changes. It ran at its own doses, on flat faces, and is fitted to no case, but wasn't built blind to any. Growth counted, self-limited or not, at any temperature that the paper tried, unless one foreign solid stayed favoured. The figures are rev-vdW-DF2's. Its new cases are too few for a pass. Of 6 processes that grew the metal, it grew it in 3, but all of those are just old cases with one more dose. In 6 that grew an oxide or a nitride, it grew no metal, but nothing else either. For 7 precursors, its temperatures of decomposition were a mean 219 K from the published ones (42% of the absolute temperature; +162 K with its sign), or 120 K (23%; +40 K) if their carbon can become graphite, against 85 K for guessing their median. Many of the published ones are only upper bounds, and one is disputed. On the old cases, which are no test of the changes, it grew the metal in 19 of the 24 that did (RPBE in 4, and rev-vdW-DF2 in 2 if every adsorbate crowds every other), and wrongly in 3 of the 11 that didn't. It was off by 78 K (16%; +58 K) in 18 lowest reported temperatures of growth, against 47 K for guessing, and by 267 K (50%; +255 K) in 8 of decomposition, or 126 K (24%; +37 K) with graphite, against 86 K. Temperatures outside 50 to 650 °C count as those ends, and without graphite 9 of the 15 precursors didn't decompose below 650 °C. Most of the processes that grew the metal burn the ligands of Ru, Rh or Ir, and none confirms the model's growth from a chloride, or of a silicide or an aluminide. The model also missed our pass mark on published processes for Co, Cu, Ni, Pt, W and four nitrides, with no silicide or aluminide among them. They were listed beforehand, but the model was then changed after runs on closely related cycles, and a few weren't calculated. In rev-vdW-DF2 it grew the metal in 13 of 15 that did (7 if every adsorbate crowds every other, and 4 in RPBE), though two of those were only a Cu precursor's own decomposition. The count stayed at 13 until more of nitrogen's steps were added, which made it 14, but that came after these results had been seen, so the gain is no test. It grew the metal in just 2 of 12 more that had been set aside as poorer tests. It grew a conducting nitride in 2 of 10 that did, and only from 450 °C. Of 28 that gave an oxide, another nitride or nothing, it wrongly grew the conductor in 11 (4 with that crowding), and nothing in 14. With O₂ or O₃ as the only co-reactant, all 12 processes of Co, Cu, Ni and W really gave oxides, but it gave the metal in 7. It was off by a mean 122 K (23% of the absolute temperature; +89 K with its sign) in 11 lowest reported temperatures of growth, most of all on the nitrides, against 79 K for guessing their median. In 11 temperatures of decomposition, many only bounds and none on Cu or Ni, it was off by 264 K (51%; +264 K), or 135 K (26%; +84 K) with graphite, against 66 K. Those figures count as 650 °C the 2 that didn't grow below that, and the 7 that didn't decompose (1 with graphite)."], "members": [{"member": "Ti(C6H6)2", "note": "No temperature can be given in rev-vdW-DF2, r²SCAN+rVV10 and optB88-vdW. Any metal from the precursor by itself grows at this compound face's rates, though it would soon cover the face, so such growth may be false. The precursor's carbon has no sink in the model's main runs, so any that stays shuts the face, and limits the growth by assumption. A lack of deposition by the precursor alone, or a window's upper end, is therefore no sign that it's stable. In the other limit, if its carbon can also become graphite with no barrier, which may be too easy, the precursor alone still stops up to 650 °C in rev-vdW-DF2. Other residues, or fragments that don't reach bare C, can still shut the face, so that is no sign of stability either.", "RPBE": 398.0}, {"member": "Ti(CH3)2Cp2", "note": "No temperature can be given in rev-vdW-DF2, r²SCAN+rVV10, optB88-vdW and RPBE. The precursor's carbon has no sink in the model's main runs, so any that stays shuts the face, and limits the growth by assumption. A lack of deposition by the precursor alone, or a window's upper end, is therefore no sign that it's stable. In the other limit, if its carbon can also become graphite with no barrier, which may be too easy, the precursor alone still stops up to 650 °C in rev-vdW-DF2. Other residues, or fragments that don't reach bare C, can still shut the face, so that is no sign of stability either."}, {"member": "Ti(CH3)Cl3", "note": "With shared crowding, 548 K. Any metal from the precursor by itself grows at this compound face's rates, though it would soon cover the face, so such growth may be false. The precursor's carbon has no sink in the model's main runs, so any that stays shuts the face, and limits the growth by assumption. A lack of deposition by the precursor alone, or a window's upper end, is therefore no sign that it's stable. In the other limit, if its carbon can also become graphite with no barrier, which may be too easy, the precursor alone first goes on depositing at 425 °C in rev-vdW-DF2. Only bare C atoms and chains become graphite, so any other fragments can jam the face, and delay that by over 100 K. TiCl3 leaves as fast as its vapour pressure in the model allows at 200 °C in r²SCAN+rVV10. That rate is an upper bound, and the pressure can be several powers of ten off, so any etching, onset or end of growth there is unsure. Near or below the simulated amounts of C*, DFT's layers rebuild the face or react, so their saturation is unsure, and a real face may go on reacting.", "rev-vdW-DF2": 698.0, "r²SCAN+rVV10": 723.0, "optB88-vdW": 648.0, "RPBE": 598.0}, {"member": "Ti(CH3CH(CH3)O)4", "note": "No temperature can be given in rev-vdW-DF2, r²SCAN+rVV10, optB88-vdW and RPBE. The precursor's carbon has no sink in the model's main runs, so any that stays shuts the face, and limits the growth by assumption. A lack of deposition by the precursor alone, or a window's upper end, is therefore no sign that it's stable. In the other limit, if its carbon can also become graphite with no barrier, which may be too easy, the precursor alone still stops up to 650 °C in rev-vdW-DF2. Other residues, or fragments that don't reach bare C, can still shut the face, so that is no sign of stability either."}, {"member": "Ti(N(CH3)2)2Cl2", "note": "With shared crowding, 598 K. Any metal from the precursor by itself grows at this compound face's rates, though it would soon cover the face, so such growth may be false. The precursor's carbon has no sink in the model's main runs, so any that stays shuts the face, and limits the growth by assumption. A lack of deposition by the precursor alone, or a window's upper end, is therefore no sign that it's stable. In the other limit, if its carbon can also become graphite with no barrier, which may be too easy, the precursor alone first goes on depositing at 300 °C in rev-vdW-DF2. Only bare C atoms and chains become graphite, so any other fragments can jam the face, and delay that by over 100 K.", "rev-vdW-DF2": 573.0, "r²SCAN+rVV10": 623.0, "optB88-vdW": 598.0, "RPBE": 673.0}, {"member": "Ti(N(CH3)2)4", "note": "No temperature can be given in rev-vdW-DF2, r²SCAN+rVV10, optB88-vdW and RPBE. The precursor's carbon has no sink in the model's main runs, so any that stays shuts the face, and limits the growth by assumption. A lack of deposition by the precursor alone, or a window's upper end, is therefore no sign that it's stable. In the other limit, if its carbon can also become graphite with no barrier, which may be too easy, the precursor alone still stops up to 650 °C in rev-vdW-DF2. Other residues, or fragments that don't reach bare C, can still shut the face, so that is no sign of stability either."}, {"member": "TiCpCl3", "note": "No temperature can be given in rev-vdW-DF2, r²SCAN+rVV10, optB88-vdW and RPBE. The precursor's carbon has no sink in the model's main runs, so any that stays shuts the face, and limits the growth by assumption. A lack of deposition by the precursor alone, or a window's upper end, is therefore no sign that it's stable. In the other limit, if its carbon can also become graphite with no barrier, which may be too easy, the precursor alone still stops up to 650 °C in rev-vdW-DF2. Other residues, or fragments that don't reach bare C, can still shut the face, so that is no sign of stability either."}], "agreement": {"all methods but RPBE": {"on_each_member's_sign": {"agree": 2, "disagree": 0}, "on_each_pair's_order": {"agree": 1, "disagree": 0}}, "all methods": {"on_each_member's_sign": {"agree": 2, "disagree": 0}, "on_each_pair's_order": {"agree": 0, "disagree": 1}}, "r²SCAN+rVV10 against rev-vdW-DF2": {"on_each_member's_sign": {"agree": 2, "disagree": 0}, "on_each_pair's_order": {"agree": 1, "disagree": 0}, "mean_difference": 37.5, "mean_absolute_difference_as_percent_of_the_mean_size": 5.9, "mean_absolute_difference_in_changes_between_members_as_percent_of_their_mean_size": 20.0}, "optB88-vdW against rev-vdW-DF2": {"on_each_member's_sign": {"agree": 2, "disagree": 0}, "on_each_pair's_order": {"agree": 1, "disagree": 0}, "mean_difference": -12.5, "mean_absolute_difference_as_percent_of_the_mean_size": 5.9, "mean_absolute_difference_in_changes_between_members_as_percent_of_their_mean_size": 60.0}, "RPBE against rev-vdW-DF2": {"on_each_member's_sign": {"agree": 2, "disagree": 0}, "on_each_pair's_order": {"agree": 0, "disagree": 1}, "mean_difference": 0.0, "mean_absolute_difference_as_percent_of_the_mean_size": 15.7, "mean_absolute_difference_in_changes_between_members_as_percent_of_their_mean_size": 160.0}}}, {"quantity": "the width of the film's window of self-limited growth up to 400 °C, in K (25 for each temperature in it)", "methods_and_checks": ["Our own mean-field simulations of thermal ALD on one face of the film, every 25 °C from 50 to 650 °C, with rate constants from plane-wave DFT: rev-vdW-DF2's structures and vibrations, and each functional's single points. Doses are 10 Pa of the precursor for 2 s and 100 Pa of each co-reactant for 10 s. optB88-vdW is close kin to rev-vdW-DF2, and RPBE has no dispersion, which can give a molecule a false barrier to landing. The model has only the film's own surface and buries free carbon only where a quantity says so, so it can miss the decomposition that ends a real window. It assumes that by-products never return, so that an uphill cycle can run, that a dose of Si or B limits itself, and that just one layer of a compound film can react in a cycle, and mixes freely. It also assumes that H and a co-reactant's own species don't crowd the precursor's, though in DFT's layers they do. Many windows rest on that, so a note gives rev-vdW-DF2's value with shared crowding where it differs. Each cycle has its own list of steps, whose choice can change a carbon-bearing precursor's growth hundreds of times, and decide whether there is any. A full layer can jam, since a step's products need their whole size in it, which can give a false lack of growth. Growth can be very sensitive to those sizes: making one residue 7% smaller cut one cycle's a hundredfold, and giving fragments that differ only in H their own sizes, in place of one, moved some onsets by over 200 K, in several functionals alike. Growth counts as the film's where it's near its composition, the precursor doesn't go on depositing with its residues, and no one foreign solid stays favoured, with over one atom a nm² of its foreign elements on the face, through all the doses (in unlimited growth, the precursor's) of the last cycle, or of most of the last ones where they swing. One usually is after some dose, so a real film may be impure. Growth doesn't count as self-limited where a longer dose of the precursor, or of a co-reactant with Al or Zn, was found to raise the deposit steeply, to several layers. All four functionals put every checked deposition from a halide, a carbonyl or RuO4 too far uphill, by about half of its enthalpy's mean size, so a lack of growth, or etching, may be false even where they agree. This model missed our pass mark against published processes (70% of each outcome right, and temperatures within 50 K, better than guessing their median and 75% in order). So did an earlier version, whose cases guided its changes. It ran at its own doses, on flat faces, and is fitted to no case, but wasn't built blind to any. Growth counted, self-limited or not, at any temperature that the paper tried, unless one foreign solid stayed favoured. The figures are rev-vdW-DF2's. Its new cases are too few for a pass. Of 6 processes that grew the metal, it grew it in 3, but all of those are just old cases with one more dose. In 6 that grew an oxide or a nitride, it grew no metal, but nothing else either. For 7 precursors, its temperatures of decomposition were a mean 219 K from the published ones (42% of the absolute temperature; +162 K with its sign), or 120 K (23%; +40 K) if their carbon can become graphite, against 85 K for guessing their median. Many of the published ones are only upper bounds, and one is disputed. On the old cases, which are no test of the changes, it grew the metal in 19 of the 24 that did (RPBE in 4, and rev-vdW-DF2 in 2 if every adsorbate crowds every other), and wrongly in 3 of the 11 that didn't. It was off by 78 K (16%; +58 K) in 18 lowest reported temperatures of growth, against 47 K for guessing, and by 267 K (50%; +255 K) in 8 of decomposition, or 126 K (24%; +37 K) with graphite, against 86 K. Temperatures outside 50 to 650 °C count as those ends, and without graphite 9 of the 15 precursors didn't decompose below 650 °C. Most of the processes that grew the metal burn the ligands of Ru, Rh or Ir, and none confirms the model's growth from a chloride, or of a silicide or an aluminide. The model also missed our pass mark on published processes for Co, Cu, Ni, Pt, W and four nitrides, with no silicide or aluminide among them. They were listed beforehand, but the model was then changed after runs on closely related cycles, and a few weren't calculated. In rev-vdW-DF2 it grew the metal in 13 of 15 that did (7 if every adsorbate crowds every other, and 4 in RPBE), though two of those were only a Cu precursor's own decomposition. The count stayed at 13 until more of nitrogen's steps were added, which made it 14, but that came after these results had been seen, so the gain is no test. It grew the metal in just 2 of 12 more that had been set aside as poorer tests. It grew a conducting nitride in 2 of 10 that did, and only from 450 °C. Of 28 that gave an oxide, another nitride or nothing, it wrongly grew the conductor in 11 (4 with that crowding), and nothing in 14. With O₂ or O₃ as the only co-reactant, all 12 processes of Co, Cu, Ni and W really gave oxides, but it gave the metal in 7. It was off by a mean 122 K (23% of the absolute temperature; +89 K with its sign) in 11 lowest reported temperatures of growth, most of all on the nitrides, against 79 K for guessing their median. In 11 temperatures of decomposition, many only bounds and none on Cu or Ni, it was off by 264 K (51%; +264 K), or 135 K (26%; +84 K) with graphite, against 66 K. Those figures count as 650 °C the 2 that didn't grow below that, and the 7 that didn't decompose (1 with graphite)."], "members": [{"member": "Ti(C6H6)2", "note": "Any metal from the precursor by itself grows at this compound face's rates, though it would soon cover the face, so such growth may be false. The precursor's carbon has no sink in the model's main runs, so any that stays shuts the face, and limits the growth by assumption. A lack of deposition by the precursor alone, or a window's upper end, is therefore no sign that it's stable. In the other limit, if its carbon can also become graphite with no barrier, which may be too easy, the precursor alone still stops up to 650 °C in rev-vdW-DF2. Other residues, or fragments that don't reach bare C, can still shut the face, so that is no sign of stability either. Growth counts as self-limited at 200 °C in RPBE, though it's unlimited at a lower temperature. Only thresholds tell the two apart, so it may still rise in step with the dose.", "rev-vdW-DF2": 0.0, "optB88-vdW": 0.0, "RPBE": 0.0}, {"member": "Ti(CH3)2Cp2", "note": "The precursor's carbon has no sink in the model's main runs, so any that stays shuts the face, and limits the growth by assumption. A lack of deposition by the precursor alone, or a window's upper end, is therefore no sign that it's stable. In the other limit, if its carbon can also become graphite with no barrier, which may be too easy, the precursor alone still stops up to 650 °C in rev-vdW-DF2. Other residues, or fragments that don't reach bare C, can still shut the face, so that is no sign of stability either.", "rev-vdW-DF2": 0.0, "optB88-vdW": 0.0, "RPBE": 0.0}, {"member": "Ti(CH3)Cl3", "note": "Any metal from the precursor by itself grows at this compound face's rates, though it would soon cover the face, so such growth may be false. The precursor's carbon has no sink in the model's main runs, so any that stays shuts the face, and limits the growth by assumption. A lack of deposition by the precursor alone, or a window's upper end, is therefore no sign that it's stable. In the other limit, if its carbon can also become graphite with no barrier, which may be too easy, the precursor alone first goes on depositing at 425 °C in rev-vdW-DF2. Only bare C atoms and chains become graphite, so any other fragments can jam the face, and delay that by over 100 K. TiCl3 leaves as fast as its vapour pressure in the model allows at 200 °C in r²SCAN+rVV10. That rate is an upper bound, and the pressure can be several powers of ten off, so any etching, onset or end of growth there is unsure. Near or below the simulated amounts of C*, DFT's layers rebuild the face or react, so their saturation is unsure, and a real face may go on reacting.", "rev-vdW-DF2": 0.0, "optB88-vdW": 0.0}, {"member": "Ti(CH3CH(CH3)O)4", "note": "The precursor's carbon has no sink in the model's main runs, so any that stays shuts the face, and limits the growth by assumption. A lack of deposition by the precursor alone, or a window's upper end, is therefore no sign that it's stable. In the other limit, if its carbon can also become graphite with no barrier, which may be too easy, the precursor alone still stops up to 650 °C in rev-vdW-DF2. Other residues, or fragments that don't reach bare C, can still shut the face, so that is no sign of stability either.", "rev-vdW-DF2": 0.0, "optB88-vdW": 0.0, "RPBE": 0.0}, {"member": "Ti(N(CH3)2)2Cl2", "note": "With shared crowding, 25 K. Any metal from the precursor by itself grows at this compound face's rates, though it would soon cover the face, so such growth may be false. The precursor's carbon has no sink in the model's main runs, so any that stays shuts the face, and limits the growth by assumption. A lack of deposition by the precursor alone, or a window's upper end, is therefore no sign that it's stable. In the other limit, if its carbon can also become graphite with no barrier, which may be too easy, the precursor alone first goes on depositing at 300 °C in rev-vdW-DF2. Only bare C atoms and chains become graphite, so any other fragments can jam the face, and delay that by over 100 K. At 275 °C in r²SCAN+rVV10 the cycles don't settle, but swing, and their mean is given. Such swings need the model's uniform layer, and may not be real.", "rev-vdW-DF2": 0.0, "optB88-vdW": 0.0}, {"member": "Ti(N(CH3)2)4", "note": "The precursor's carbon has no sink in the model's main runs, so any that stays shuts the face, and limits the growth by assumption. A lack of deposition by the precursor alone, or a window's upper end, is therefore no sign that it's stable. In the other limit, if its carbon can also become graphite with no barrier, which may be too easy, the precursor alone still stops up to 650 °C in rev-vdW-DF2. Other residues, or fragments that don't reach bare C, can still shut the face, so that is no sign of stability either.", "rev-vdW-DF2": 0.0, "optB88-vdW": 0.0, "RPBE": 0.0}, {"member": "TiCl4", "note": "TiCl3 leaves as fast as its vapour pressure in the model allows at 225 °C in optB88-vdW. That rate is an upper bound, and the pressure can be several powers of ten off, so any etching, onset or end of growth there is unsure. Up to 400 °C the film is etched as TiCl3 in only some functionals (325 to 400 °C in RPBE), so that may be their error.", "rev-vdW-DF2": 0.0, "optB88-vdW": 0.0}, {"member": "TiCpCl3", "note": "The precursor's carbon has no sink in the model's main runs, so any that stays shuts the face, and limits the growth by assumption. A lack of deposition by the precursor alone, or a window's upper end, is therefore no sign that it's stable. In the other limit, if its carbon can also become graphite with no barrier, which may be too easy, the precursor alone still stops up to 650 °C in rev-vdW-DF2. Other residues, or fragments that don't reach bare C, can still shut the face, so that is no sign of stability either.", "rev-vdW-DF2": 0.0, "optB88-vdW": 0.0, "RPBE": 0.0}, {"member": "TiF4", "note": "With shared crowding, 25 K. TiF3 leaves as fast as its vapour pressure in the model allows at 375 to 500 °C in r²SCAN+rVV10; 325 to 400 °C in optB88-vdW. That rate is an upper bound, and the pressure can be several powers of ten off, so any etching, onset or end of growth there is unsure. Whether the film grows up to 400 °C in rev-vdW-DF2 is reversed if a metal atom can join or leave the film with one halogen, as at a kink. In rev-vdW-DF2 at 375 to 400 °C a dose converts or removes nearly all of the main solid in the one layer within reach, so with a deeper reach it might go on.", "rev-vdW-DF2": 0.0, "optB88-vdW": 0.0}, {"member": "TiI4", "note": "TiI3 (which is assumed to be as volatile as TiBr3) leaves as fast as its vapour pressure in the model allows at 200 °C in r²SCAN+rVV10; 225 °C in optB88-vdW. That rate is an upper bound, and the pressure can be several powers of ten off, so any etching, onset or end of growth there is unsure. Up to 400 °C the film is etched as TiI3 (which is assumed to be as volatile as TiBr3) in only some functionals (400 °C in RPBE), so that may be their error. At 250 °C in r²SCAN+rVV10; 200 to 225 °C in optB88-vdW; 175 °C in RPBE the face grows under a layer of TiI3*, whose volatility is assumed and whose size is rough, so that growth may be false.", "rev-vdW-DF2": 0.0}]}]}